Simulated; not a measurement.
{"material": "Fm-3m RbH(100) on Pnma GeS(100)", "family": "junctions of semiconductors and insulators", "design": {"substrate": "GeS", "film": "RbH", "fit": 1}, "method": "One abrupt interface between two stoichiometric slabs in vacuum, at 0 K, with the film strained to the substrate. Indices are on the axes of each space group's standard setting. Each crystal was relaxed beforehand in r²SCAN+rVV10 in VASP. The learned potential PET-MAD ranked its faces and endings, and with D3 chose the arrangement, and but for magnetic metals and some other magnets set the film's thinning and inner displacements and each slab's far face, which DFT holds as they are. r²SCAN+rVV10 in our DFT code (PAW, 480 eV, dipole correction) relaxed up to 6 Å on each side of the interface, and the same atoms of each slab alone, for up to three pairs of endings. The values are those of the pair with the highest work of separation less the cost of its two cuts, which is the potential's less what the bare slabs gain in DFT. Band edges are those of the unstrained bulk crystals in HSE06, plus any spin–orbit shift from r²SCAN in VASP, lined up by the atoms' potentials in each slab's middle, and followed to the interface along any field there.", "check_against_measurements": {"summary": "The valence offsets were compared with published measurements on 103 pairs, whatever face was measured, and the conduction offsets on 40, many of them derived from measured gaps. They were 0.91 and 0.93 eV off (root mean square). Half of the valence offsets were within 0.38 eV, but 19 missed by over 1 eV, and the worst by 3.9 eV. Sorted afterwards, those with a face that is said to be made neutral by a partly filled plane, or with a warning of a field, did no better than predicting no change, and those with a gap of over 6 eV were about 1.2 eV off. The work and the dipole are unchecked. About a fifth of the library was added after this comparison: most of its magnets, ordered alloys and semimetals, every crystal of over 24 atoms, and those with Pr, Nd or a noble gas.", "properties": {"valence offset": {"bar": "missed, with a mean error in a change of 0.92 eV, against a bar of 0.35 and 1.76 for predicting no change", "least_change_taken_as_resolved": "0.95 eV"}, "conduction offset": {"bar": "missed, with a mean error in a change of 0.70 eV, against a bar of 0.35 and 1.42 for predicting no change", "least_change_taken_as_resolved": "0.95 eV"}}}, "known_limit": "Our DFT code often warns that a k-mesh, which is shifted off Γ, lacks the crystal's symmetry. For 107 bulk crystals with that warning, the HSE06 gaps were within 0.1 eV of VASP's. Its effect on the slabs is untested.", "warnings": ["Nothing tests how far the two crystals would react in time, or whether this interface could be grown. Other faces, endings or oxygen contents can give very different values."], "caution": "Some of these results are doubtful; see the notes after them.", "substrate": {"formula": "GeS", "space_group": "Pnma", "lattice_lengths_A": [10.519, 3.602, 4.409], "face": "(100)", "cells_in_the_ending": 1, "outer_planes_before_relaxing": "GeS, GeS at 2.5 Å", "on_the_relaxed_bare_face": "each element's outermost atom lies at a depth of 0.0 Å for Ge and 0.3 Å for S", "hse06_gap_eV": 1.69, "r2scan_rvv10_gap_without_spin_orbit_coupling_eV": 1.3, "spin_orbit_coupling_included": true, "bare_ionisation_energy_eV": 5.16, "bare_electron_affinity_eV": 3.47}, "film": {"formula": "RbH", "space_group": "Fm-3m", "lattice_lengths_A": [5.961, 5.961, 5.961], "face": "(100)", "cells_in_the_ending": 1, "outer_planes_before_relaxing": "RbH, RbH at 3.0 Å", "on_the_relaxed_bare_face": "each element's outermost atom lies at a depth of 0.0 Å for Rb and 0.1 Å for H", "note": "The lattice lengths are the unstrained crystal's, and the bare levels the strained film's.", "hse06_gap_eV": 3.9, "r2scan_rvv10_gap_without_spin_orbit_coupling_eV": 3.24, "spin_orbit_coupling_included": true, "bare_ionisation_energy_eV": 4.12, "bare_electron_affinity_eV": 0.21}, "fit": "6 cells of RbH(100) on 7 of GeS(100), with [01-1] along [02-1], in 111.2 Å² and 224 atoms; the film is strained by +4.7% and −0.3% in the plane and −0.3% along its normal", "values": {"valence_offset_eV": -0.62, "conduction_offset_eV": 1.59, "work_of_separation_J_per_m2": 0.35, "shortest_distance_across_A": 1.68, "interface_dipole_eV": -1.67, "alignment": "straddling (type I), with the lower conduction edge in GeS and the higher valence edge in GeS"}, "standard_errors": {}, "definitions": {"valence_offset_eV": "The film's valence edge less the substrate's.", "conduction_offset_eV": "The film's conduction edge less the substrate's.", "work_of_separation_J_per_m2": "The energy to part the interface into two relaxed slabs, with the film still strained.", "shortest_distance_across_A": "The shortest distance between an atom of the substrate and one of the film.", "interface_dipole_eV": "How far joining raises the film's levels against the substrate's, from where a common vacuum level puts them."}, "search": ["the learned potential PET-MAD, with D3's dispersion, relaxed 32 placings, and has a work of separation of 0.35 J/m² for this one", "GeS ends, before relaxing and in one cell of its face, in GeS, GeS at 2.5 Å", "RbH ends, before relaxing and in one cell of its face, in RbH, RbH at 3.0 Å"], "other_endings": [], "bonding": "shortest distance across 1.68 Å (H–Ge, the film's atom first); contacts within 1.17 times their covalent radii and 0.7 Å of both atoms' shortest: H–Ge 0.9 per nm² at 1.68 Å, Rb–Ge 8.1 per nm² at 3.45–3.90 Å, Rb–S 3.6 per nm² at 3.50–3.69 Å", "structure": {"cell_A": [[-7.204, 4.409, 0.0], [-3.602, -13.228, 0.0], [0.0, 0.0, 60.48]], "symbols": "Ge S S Ge Ge S S Ge Ge S S Ge Ge S S Ge Ge S S Ge Ge S S Ge Ge S S Ge Ge S S Ge Ge S S Ge Ge S S Ge Ge S S Ge Ge S S Ge Ge S S Ge Ge S S Ge Ge S S Ge Ge S S Ge Ge S S Ge Ge S S Ge Ge S S Ge Ge S S Ge Ge S S Ge Ge S S Ge Ge S S Ge Ge S S Ge Ge S S Ge Ge S S Ge Ge S S Ge Ge S S Ge Ge S S Ge Ge S S Ge Ge S S Ge Ge S S Ge Ge S S Ge Ge S S Ge Ge S S Ge Rb H Rb H Rb H Rb H Rb H Rb H Rb H Rb H Rb H Rb H Rb H Rb H Rb H Rb H Rb H Rb H Rb H Rb H Rb H Rb H Rb H Rb H Rb H Rb H Rb H Rb H Rb H Rb H Rb H Rb H Rb H Rb H Rb H Rb H Rb H Rb H Rb H Rb H Rb H Rb H Rb H Rb H", "substrate_atoms": 140, "positions_from_the_learned_potential_A": [[-4.5, -6.17, 7.75], [-6.3, -4.57, 8.06], [-4.5, -6.76, 10.09], [-6.3, -8.36, 10.39], [-4.5, -4.99, 13.12], [-6.3, -6.58, 13.41], [-4.5, -8.79, 15.48], [-6.3, -7.19, 15.78], [-4.5, -6.03, 18.37], [-6.3, -4.44, 18.67], [-4.5, -6.64, 20.74], [-6.3, -8.24, 21.04], [-4.5, -4.99, 23.63], [-6.3, -6.58, 23.93], [-4.5, -8.79, 26.0], [-6.3, -7.19, 26.29], [-4.5, -6.18, 29.03], [-6.3, -4.58, 29.33], [-4.51, -6.83, 31.39], [-6.3, -8.47, 31.62], [-4.5, -1.76, 7.75], [-6.3, -0.16, 8.06], [-4.5, -2.35, 10.09], [-6.3, -3.95, 10.39], [-4.5, -0.58, 13.12], [-6.3, -2.17, 13.41], [-4.5, -4.38, 15.48], [-6.3, -2.78, 15.78], [-4.5, -1.63, 18.37], [-6.3, -0.03, 18.67], [-4.5, -2.24, 20.74], [-6.3, -3.83, 21.04], [-4.5, -0.58, 23.63], [-6.3, -2.17, 23.93], [-4.5, -4.38, 26.0], [-6.3, -2.78, 26.29], [-4.51, -1.78, 28.99], [-6.3, -0.18, 29.3], [-4.5, -2.39, 31.38], [-6.31, -4.02, 31.67], [-4.5, 2.65, 7.75], [-9.9, -8.98, 8.06], [-4.5, 2.06, 10.09], [-6.3, 0.46, 10.39], [-8.1, -9.4, 13.12], [-6.3, 2.24, 13.41], [-4.5, 0.03, 15.48], [-6.3, 1.63, 15.78], [-8.1, -10.44, 18.37], [-9.91, -8.85, 18.67], [-4.5, 2.17, 20.74], [-6.3, 0.58, 21.04], [-8.1, -9.4, 23.63], [-6.3, 2.24, 23.93], [-4.5, 0.03, 26.0], [-6.3, 1.63, 26.29], [-4.53, 2.64, 29.02], [-9.91, -8.97, 29.35], [-4.5, 1.98, 31.39], [-6.3, 0.39, 31.63], [-8.11, -1.76, 7.75], [-2.7, -4.57, 8.06], [-8.1, -2.35, 10.09], [-2.7, -8.36, 10.39], [-8.1, -0.58, 13.12], [-2.7, -6.58, 13.41], [-8.1, -4.38, 15.48], [-2.7, -7.19, 15.78], [-8.1, -1.63, 18.37], [-2.7, -4.44, 18.67], [-8.1, -2.24, 20.74], [-2.7, -8.24, 21.04], [-8.1, -0.58, 23.63], [-2.7, -6.58, 23.93], [-8.1, -4.38, 26.0], [-2.7, -7.19, 26.29], [-8.11, -1.78, 29.02], [-2.7, -4.58, 29.33], [-8.1, -2.41, 31.39], [-2.69, -8.43, 31.58], [-0.9, -1.76, 7.75], [-2.7, -0.16, 8.06], [-0.9, -2.35, 10.09], [-2.7, -3.95, 10.39], [-0.9, -0.58, 13.12], [-2.7, -2.17, 13.41], [-8.1, 0.03, 15.48], [-2.7, -2.78, 15.78], [-0.9, -1.63, 18.37], [-2.7, -0.03, 18.67], [-0.9, -2.24, 20.74], [-2.7, -3.83, 21.04], [-0.9, -0.58, 23.63], [-2.7, -2.17, 23.93], [-8.1, 0.03, 26.0], [-2.7, -2.78, 26.29], [-0.88, -1.78, 29.02], [-2.7, -0.17, 29.28], [-0.9, -2.37, 31.39], [-2.69, -3.98, 31.64], [-4.5, -10.58, 7.75], [-6.3, -8.98, 8.06], [-4.5, -11.17, 10.09], [-2.7, 0.46, 10.39], [-4.5, -9.4, 13.12], [-6.3, -10.99, 13.41], [-0.9, 0.03, 15.48], [-2.7, 1.63, 15.78], [-4.5, -10.44, 18.37], [-6.3, -8.85, 18.67], [-4.5, -11.05, 20.74], [-2.7, 0.58, 21.04], [-4.5, -9.4, 23.63], [-6.3, -10.99, 23.93], [-0.9, 0.03, 26.0], [-2.7, 1.63, 26.29], [-4.51, -10.62, 29.02], [-6.31, -9.0, 29.29], [-4.52, -11.2, 31.41], [-2.72, 0.35, 31.59], [-8.11, -6.17, 7.75], [-2.7, -8.98, 8.06], [-8.1, -6.76, 10.09], [-9.9, -8.36, 10.39], [-8.1, -4.99, 13.12], [-9.91, -6.58, 13.41], [-8.1, -8.79, 15.48], [-9.91, -7.19, 15.78], [-8.1, -6.03, 18.37], [-2.7, -8.85, 18.67], [-8.1, -6.64, 20.74], [-9.91, -8.24, 21.04], [-8.1, -4.99, 23.63], [-9.91, -6.58, 23.93], [-8.1, -8.79, 26.0], [-9.91, -7.19, 26.29], [-8.09, -6.2, 29.02], [-2.7, -9.0, 29.28], [-8.1, -6.79, 31.4], [-9.91, -8.36, 31.7], [-7.98, -0.7, 52.73], [-3.78, -5.86, 52.66], [-3.77, -5.84, 49.76], [-7.98, -0.7, 49.78], [-7.98, -0.7, 46.79], [-3.78, -5.85, 46.79], [-3.78, -5.85, 43.82], [-7.98, -0.7, 43.82], [-7.98, -0.7, 40.85], [-3.78, -5.85, 40.85], [-3.79, -5.84, 37.87], [-7.98, -0.72, 37.93], [-8.03, -0.75, 34.74], [-3.81, -5.85, 35.1], [-4.38, -2.91, 52.73], [-7.39, -3.65, 52.66], [-7.37, -3.63, 49.76], [-4.38, -2.91, 49.78], [-4.38, -2.91, 46.79], [-7.38, -3.64, 46.79], [-7.38, -3.64, 43.82], [-4.38, -2.91, 43.82], [-4.38, -2.91, 40.85], [-7.38, -3.64, 40.85], [-7.37, -3.64, 37.81], [-4.4, -2.9, 37.93], [-4.37, -2.86, 34.87], [-7.41, -3.65, 34.99], [-3.18, -8.79, 52.73], [-6.19, -9.53, 52.66], [-6.17, -9.51, 49.76], [-3.18, -8.79, 49.78], [-3.18, -8.79, 46.79], [-6.18, -9.52, 46.79], [-6.18, -9.52, 43.82], [-3.18, -8.79, 43.82], [-3.18, -8.79, 40.85], [-6.18, -9.52, 40.85], [-6.22, -9.5, 37.88], [-3.19, -8.81, 37.94], [-3.3, -8.84, 34.95], [-6.21, -9.52, 35.12], [-6.78, -6.58, 52.73], [-9.79, -7.33, 52.66], [-9.77, -7.31, 49.76], [-6.78, -6.58, 49.78], [-6.78, -6.58, 46.79], [-9.78, -7.32, 46.79], [-9.78, -7.32, 43.82], [-6.78, -6.58, 43.82], [-6.78, -6.58, 40.85], [-9.78, -7.32, 40.85], [-9.76, -7.34, 37.82], [-6.8, -6.57, 37.93], [-6.75, -6.51, 34.73], [-9.79, -7.35, 34.96], [-1.98, 0.77, 52.73], [-4.98, 0.02, 52.66], [-4.97, 0.04, 49.76], [-1.98, 0.77, 49.78], [-1.97, 0.77, 46.79], [-4.98, 0.03, 46.79], [-4.98, 0.03, 43.82], [-1.97, 0.77, 43.82], [-1.97, 0.77, 40.85], [-4.98, 0.03, 40.85], [-4.99, 0.04, 37.84], [-1.97, 0.76, 37.94], [-1.94, 0.77, 34.95], [-4.95, 0.05, 35.03], [-5.58, 2.97, 52.73], [-1.38, -2.18, 52.66], [-1.36, -2.16, 49.76], [-5.58, 2.97, 49.78], [-5.58, 2.97, 46.79], [-1.37, -2.17, 46.79], [-1.37, -2.17, 43.82], [-5.58, 2.97, 43.82], [-5.58, 2.97, 40.85], [-1.37, -2.17, 40.85], [-1.37, -2.2, 37.85], [-5.6, 2.96, 37.94], [-5.56, 2.95, 34.74], [-1.41, -2.21, 35.06]], "relaxed_positions_A": [[-4.5, -6.17, 7.75], [-6.3, -4.57, 8.06], [-4.5, -6.76, 10.09], [-6.3, -8.36, 10.39], [-4.5, -4.99, 13.12], [-6.3, -6.58, 13.41], [-4.5, -8.79, 15.48], [-6.3, -7.19, 15.78], [-4.5, -6.03, 18.37], [-6.3, -4.44, 18.67], [-4.5, -6.64, 20.74], [-6.3, -8.24, 21.04], [-4.5, -4.99, 23.63], [-6.3, -6.58, 23.93], [-4.5, -8.79, 26.0], [-6.3, -7.19, 26.29], [-4.51, -6.18, 29.04], [-6.29, -4.58, 29.3], [-4.51, -6.84, 31.39], [-6.35, -8.45, 31.59], [-4.5, -1.76, 7.75], [-6.3, -0.16, 8.06], [-4.5, -2.35, 10.09], [-6.3, -3.95, 10.39], [-4.5, -0.58, 13.12], [-6.3, -2.17, 13.41], [-4.5, -4.38, 15.48], [-6.3, -2.78, 15.78], [-4.5, -1.63, 18.37], [-6.3, -0.03, 18.67], [-4.5, -2.24, 20.74], [-6.3, -3.83, 21.04], [-4.5, -0.58, 23.63], [-6.3, -2.17, 23.93], [-4.5, -4.38, 26.0], [-6.3, -2.78, 26.29], [-4.47, -1.69, 28.95], [-6.31, -0.14, 29.22], [-4.47, -2.3, 31.32], [-6.26, -3.95, 31.63], [-4.5, 2.65, 7.75], [-9.9, -8.98, 8.06], [-4.5, 2.06, 10.09], [-6.3, 0.46, 10.39], [-8.1, -9.4, 13.12], [-6.3, 2.24, 13.41], [-4.5, 0.03, 15.48], [-6.3, 1.63, 15.78], [-8.1, -10.44, 18.37], [-9.91, -8.85, 18.67], [-4.5, 2.17, 20.74], [-6.3, 0.58, 21.04], [-8.1, -9.4, 23.63], [-6.3, 2.24, 23.93], [-4.5, 0.03, 26.0], [-6.3, 1.63, 26.29], [-4.6, 2.77, 28.91], [-9.91, -8.89, 29.2], [-4.53, 2.04, 31.31], [-6.33, 0.48, 31.54], [-8.11, -1.76, 7.75], [-2.7, -4.57, 8.06], [-8.1, -2.35, 10.09], [-2.7, -8.36, 10.39], [-8.1, -0.58, 13.12], [-2.7, -6.58, 13.41], [-8.1, -4.38, 15.48], [-2.7, -7.19, 15.78], [-8.1, -1.63, 18.37], [-2.7, -4.44, 18.67], [-8.1, -2.24, 20.74], [-2.7, -8.24, 21.04], [-8.1, -0.58, 23.63], [-2.7, -6.58, 23.93], [-8.1, -4.38, 26.0], [-2.7, -7.19, 26.29], [-8.1, -1.75, 28.99], [-2.69, -4.57, 29.29], [-8.08, -2.38, 31.35], [-2.67, -8.41, 31.55], [-0.9, -1.76, 7.75], [-2.7, -0.16, 8.06], [-0.9, -2.35, 10.09], [-2.7, -3.95, 10.39], [-0.9, -0.58, 13.12], [-2.7, -2.17, 13.41], [-8.1, 0.03, 15.48], [-2.7, -2.78, 15.78], [-0.9, -1.63, 18.37], [-2.7, -0.03, 18.67], [-0.9, -2.24, 20.74], [-2.7, -3.83, 21.04], [-0.9, -0.58, 23.63], [-2.7, -2.17, 23.93], [-8.1, 0.03, 26.0], [-2.7, -2.78, 26.29], [-0.82, -1.62, 28.89], [-2.68, -0.06, 29.2], [-0.87, -2.29, 31.26], [-2.64, -3.87, 31.58], [-4.5, -10.58, 7.75], [-6.3, -8.98, 8.06], [-4.5, -11.17, 10.09], [-2.7, 0.46, 10.39], [-4.5, -9.4, 13.12], [-6.3, -10.99, 13.41], [-0.9, 0.03, 15.48], [-2.7, 1.63, 15.78], [-4.5, -10.44, 18.37], [-6.3, -8.85, 18.67], [-4.5, -11.05, 20.74], [-2.7, 0.58, 21.04], [-4.5, -9.4, 23.63], [-6.3, -10.99, 23.93], [-0.9, 0.03, 26.0], [-2.7, 1.63, 26.29], [-4.51, -10.6, 29.08], [-6.33, -8.95, 29.25], [-4.59, -11.01, 31.49], [-2.73, 0.47, 31.52], [-8.11, -6.17, 7.75], [-2.7, -8.98, 8.06], [-8.1, -6.76, 10.09], [-9.9, -8.36, 10.39], [-8.1, -4.99, 13.12], [-9.91, -6.58, 13.41], [-8.1, -8.79, 15.48], [-9.91, -7.19, 15.78], [-8.1, -6.03, 18.37], [-2.7, -8.85, 18.67], [-8.1, -6.64, 20.74], [-9.91, -8.24, 21.04], [-8.1, -4.99, 23.63], [-9.91, -6.58, 23.93], [-8.1, -8.79, 26.0], [-9.91, -7.19, 26.29], [-8.12, -6.22, 29.09], [-2.7, -8.98, 29.25], [-8.06, -6.63, 31.48], [-9.93, -7.93, 32.28], [-8.0, -0.7, 52.68], [-3.8, -5.85, 52.61], [-3.78, -5.83, 49.71], [-8.0, -0.7, 49.73], [-7.99, -0.7, 46.74], [-3.79, -5.84, 46.74], [-3.79, -5.84, 43.77], [-7.99, -0.7, 43.77], [-7.99, -0.7, 40.8], [-3.79, -5.84, 40.8], [-3.77, -5.81, 37.88], [-7.99, -0.71, 37.82], [-8.04, -0.77, 34.67], [-3.76, -5.8, 35.05], [-4.39, -2.9, 52.68], [-7.4, -3.65, 52.61], [-7.38, -3.63, 49.71], [-4.39, -2.9, 49.73], [-4.39, -2.9, 46.74], [-7.39, -3.64, 46.74], [-7.39, -3.64, 43.77], [-4.39, -2.9, 43.77], [-4.39, -2.9, 40.8], [-7.39, -3.64, 40.8], [-7.38, -3.62, 37.82], [-4.39, -2.89, 37.83], [-4.33, -2.85, 34.82], [-7.45, -3.65, 34.9], [-3.19, -8.78, 52.68], [-6.2, -9.52, 52.61], [-6.18, -9.51, 49.71], [-3.19, -8.78, 49.73], [-3.19, -8.78, 46.74], [-6.19, -9.52, 46.74], [-6.19, -9.52, 43.77], [-3.19, -8.78, 43.77], [-3.19, -8.78, 40.8], [-6.19, -9.52, 40.8], [-6.23, -9.49, 37.85], [-3.2, -8.86, 37.81], [-3.32, -8.63, 34.92], [-6.24, -9.47, 34.97], [-6.79, -6.58, 52.68], [-9.8, -7.32, 52.61], [-9.78, -7.3, 49.71], [-6.8, -6.58, 49.73], [-6.79, -6.58, 46.74], [-9.79, -7.31, 46.74], [-9.79, -7.31, 43.77], [-6.79, -6.58, 43.77], [-6.79, -6.58, 40.8], [-9.79, -7.31, 40.8], [-9.77, -7.32, 37.95], [-6.86, -6.57, 37.75], [-6.55, -6.35, 34.63], [-9.92, -7.02, 33.69], [-1.99, 0.77, 52.68], [-5.0, 0.03, 52.61], [-4.98, 0.05, 49.71], [-1.99, 0.77, 49.73], [-1.99, 0.77, 46.74], [-4.99, 0.04, 46.74], [-4.99, 0.04, 43.77], [-1.99, 0.77, 43.77], [-1.99, 0.77, 40.8], [-4.99, 0.04, 40.8], [-5.04, 0.02, 37.86], [-1.9, 0.81, 37.8], [-2.11, 0.72, 34.92], [-4.93, 0.01, 34.99], [-5.59, 2.97, 52.68], [-1.4, -2.18, 52.61], [-1.38, -2.16, 49.71], [-5.59, 2.98, 49.73], [-5.59, 2.98, 46.74], [-1.39, -2.17, 46.74], [-1.39, -2.17, 43.77], [-5.59, 2.98, 43.77], [-5.59, 2.98, 40.8], [-1.39, -2.17, 40.8], [-1.39, -2.21, 37.84], [-5.6, 3.02, 37.75], [-5.58, 2.71, 34.66], [-1.34, -2.14, 34.99]], "largest_force_eV_per_A": 0.065}, "notes_on_the_results": {"warnings": ["The joined cell has rearranged, moving an atom of H in RbH by 1.2 Å, and another search could end elsewhere."]}, "run_times": ["structure search with the learned potential PET-MAD and D3 (224 atoms): 363 s on 16 vCPUs (AMD EPYC).", "r²SCAN+rVV10 potentials and edges of a bulk crystal in our DFT code, 2 runs (2 to 8 atoms): 5 to 6 s each on 16 vCPUs (AMD EPYC, Intel Xeon).", "HSE06 band edges of a bulk crystal in our DFT code, 2 runs (2 to 8 atoms): 5 to 6 s each on 16 vCPUs (AMD EPYC).", "r²SCAN+rVV10 relaxation of a slab in our DFT code, 3 runs (84 to 224 atoms): 22 to 618 s each on 16 vCPUs (AMD EPYC, Intel Xeon).", "r²SCAN+rVV10 single point of a slab in our DFT code (224 atoms): 146 s on 60 vCPUs (AMD EPYC).", "r²SCAN+rVV10 single point of a slab in our DFT code, 2 runs (84 to 140 atoms): 32 to 137 s each on 16 vCPUs (AMD EPYC)."]}